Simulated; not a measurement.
{"material": "P6₃/mmc GaSe(0001) on P-3m1 MgAl₂C₂(0001)", "family": "junctions of semiconductors and insulators", "design": {"substrate": "MgAl2C2", "film": "GaSe P6_3/mmc", "fit": 1}, "method": "One abrupt interface between two stoichiometric slabs in vacuum, at 0 K, with the film strained to the substrate. Indices are on the axes of each space group's standard setting. Each crystal was relaxed beforehand in r²SCAN+rVV10 in VASP. The learned potential PET-MAD ranked its faces and endings, and with D3 chose the arrangement, and but for magnetic metals and some other magnets set the film's thinning and inner displacements and each slab's far face, which DFT holds as they are. r²SCAN+rVV10 in our DFT code (PAW, 480 eV, dipole correction) relaxed up to 6 Å on each side of the interface, and the same atoms of each slab alone, for up to three pairs of endings. The values are those of the pair with the highest work of separation less the cost of its two cuts, which is the potential's less what the bare slabs gain in DFT. Band edges are those of the unstrained bulk crystals in HSE06, plus any spin–orbit shift from r²SCAN in VASP, lined up by the atoms' potentials in each slab's middle, and followed to the interface along any field there.", "check_against_measurements": {"summary": "The valence offsets were compared with published measurements on 103 pairs, whatever face was measured, and the conduction offsets on 40, many of them derived from measured gaps. They were 0.91 and 0.93 eV off (root mean square). Half of the valence offsets were within 0.38 eV, but 19 missed by over 1 eV, and the worst by 3.9 eV. Sorted afterwards, those with a face that is said to be made neutral by a partly filled plane, or with a warning of a field, did no better than predicting no change, and those with a gap of over 6 eV were about 1.2 eV off. The work and the dipole are unchecked. About a fifth of the library was added after this comparison: most of its magnets, ordered alloys and semimetals, every crystal of over 24 atoms, and those with Pr, Nd or a noble gas.", "properties": {"valence offset": {"bar": "missed, with a mean error in a change of 0.92 eV, against a bar of 0.35 and 1.76 for predicting no change", "least_change_taken_as_resolved": "0.95 eV"}, "conduction offset": {"bar": "missed, with a mean error in a change of 0.70 eV, against a bar of 0.35 and 1.42 for predicting no change", "least_change_taken_as_resolved": "0.95 eV"}}}, "warnings": ["Nothing tests how far the two crystals would react in time, or whether this interface could be grown. Other faces, endings or oxygen contents can give very different values."], "substrate": {"formula": "MgAl2C2", "space_group": "P-3m1", "lattice_lengths_A": [3.366, 3.366, 5.76], "face": "(0001)", "cells_in_the_ending": 1, "outer_planes_before_relaxing": "Al, C at 0.5 Å, Mg at 2.0 Å", "on_the_relaxed_bare_face": "each element's outermost atom lies at a depth of 0.0 Å for Al, 0.4 Å for C and 2.0 Å for Mg", "hse06_gap_eV": 2.53, "r2scan_rvv10_gap_without_spin_orbit_coupling_eV": 2.13, "spin_orbit_coupling_included": false, "bare_ionisation_energy_eV": 4.27, "bare_electron_affinity_eV": 1.75}, "film": {"formula": "GaSe", "space_group": "P6_3/mmc", "lattice_lengths_A": [3.757, 3.757, 16.024], "face": "(0001)", "cells_in_the_ending": 1, "outer_planes_before_relaxing": "Se, Ga at 1.2 Å", "on_the_relaxed_bare_face": "each element's outermost atom lies at a depth of 0.0 Å for Se and 1.1 Å for Ga", "note": "The lattice lengths are the unstrained crystal's, and the bare levels the strained film's.", "hse06_gap_eV": 1.79, "r2scan_rvv10_gap_without_spin_orbit_coupling_eV": 1.41, "spin_orbit_coupling_included": true, "bare_ionisation_energy_eV": 5.52, "bare_electron_affinity_eV": 3.72}, "fit": "3 cells of GaSe(0001) on 4 of MgAl₂C₂(0001), with [01-10] along [11-20], in 39.3 Å² and 116 atoms; the film is strained by +3.5% and +3.5% in the plane and −1.8% along its normal", "values": {"valence_offset_eV": -1.08, "conduction_offset_eV": -1.81, "work_of_separation_J_per_m2": 0.32, "shortest_distance_across_A": 3.21, "interface_dipole_eV": 0.16, "alignment": "staggered (type II), with the lower conduction edge in GaSe and the higher valence edge in MgAl₂C₂"}, "standard_errors": {}, "definitions": {"valence_offset_eV": "The film's valence edge less the substrate's.", "conduction_offset_eV": "The film's conduction edge less the substrate's.", "work_of_separation_J_per_m2": "The energy to part the interface into two relaxed slabs, with the film still strained.", "shortest_distance_across_A": "The shortest distance between an atom of the substrate and one of the film.", "interface_dipole_eV": "How far joining raises the film's levels against the substrate's, from where a common vacuum level puts them."}, "search": ["the learned potential PET-MAD, with D3's dispersion, relaxed 32 placings, and has a work of separation of 0.40 J/m² for this one", "MgAl₂C₂ ends, before relaxing and in one cell of its face, in Al, C at 0.5 Å, Mg at 2.0 Å", "GaSe ends, before relaxing and in one cell of its face, in Se, Ga at 1.2 Å"], "other_endings": [], "bonding": "shortest distance across 3.21 Å (Se–Al, the film's atom first); contacts within 1.17 times their covalent radii and 0.7 Å of both atoms' shortest: none", "structure": {"cell_A": [[6.732, 0.0, 0.0], [-3.366, 5.83, 0.0], [0.0, 0.0, 57.6]], "symbols": "Al C Mg C Al Al C Mg C Al Al C Mg C Al Al C Mg C Al Al C Mg C Al Al C Mg C Al Al C Mg C Al Al C Mg C Al Al C Mg C Al Al C Mg C Al Al C Mg C Al Al C Mg C Al Al C Mg C Al Al C Mg C Al Al C Mg C Al Al C Mg C Al Se Ga Ga Se Se Ga Ga Se Se Ga Ga Se Se Ga Ga Se Se Ga Ga Se Se Ga Ga Se Se Ga Ga Se Se Ga Ga Se Se Ga Ga Se", "substrate_atoms": 80, "positions_from_the_learned_potential_A": [[1.68, 0.98, 6.5], [-0.0, 1.95, 6.93], [0.0, 0.0, 8.52], [1.68, 0.97, 10.08], [-0.0, 1.94, 10.54], [1.68, 0.97, 12.27], [0.0, 1.94, 12.73], [0.0, 0.0, 14.29], [1.68, 0.97, 15.84], [0.0, 1.94, 16.3], [1.68, 0.97, 18.03], [0.0, 1.94, 18.49], [0.0, 0.0, 20.05], [1.68, 0.97, 21.6], [0.0, 1.94, 22.06], [1.68, 0.97, 23.81], [0.0, 1.95, 24.24], [-3.37, 5.83, 25.85], [1.7, 0.93, 27.36], [0.04, 1.94, 27.87], [-0.0, 3.89, 6.5], [-1.68, 4.86, 6.93], [-1.68, 2.92, 8.52], [0.0, 3.89, 10.08], [-1.68, 4.86, 10.54], [0.0, 3.89, 12.27], [-1.68, 4.86, 12.73], [5.05, 2.92, 14.29], [0.0, 3.89, 15.84], [-1.68, 4.86, 16.3], [0.0, 3.89, 18.03], [-1.68, 4.86, 18.49], [5.05, 2.92, 20.05], [0.0, 3.89, 21.6], [-1.68, 4.86, 22.06], [0.0, 3.89, 23.79], [-1.68, 4.86, 24.24], [-1.65, 2.91, 25.83], [0.01, 3.89, 27.4], [-1.7, 4.82, 27.87], [5.05, 0.98, 6.5], [3.37, 1.95, 6.93], [3.37, 0.0, 8.52], [5.05, 0.97, 10.08], [3.37, 1.94, 10.54], [5.05, 0.97, 12.27], [3.37, 1.94, 12.73], [3.37, -0.0, 14.29], [5.05, 0.97, 15.84], [3.37, 1.94, 16.3], [5.05, 0.97, 18.03], [3.37, 1.94, 18.49], [3.37, -0.0, 20.05], [5.05, 0.97, 21.6], [3.37, 1.94, 22.06], [5.05, 0.97, 23.81], [3.37, 1.94, 24.24], [-0.02, 5.81, 25.83], [5.08, 1.0, 27.36], [3.37, 1.94, 27.77], [3.37, 3.89, 6.5], [1.68, 4.86, 6.93], [1.68, 2.92, 8.52], [3.37, 3.89, 10.08], [1.68, 4.86, 10.54], [3.37, 3.89, 12.27], [1.68, 4.86, 12.73], [1.68, 2.92, 14.29], [3.37, 3.89, 15.84], [1.68, 4.86, 16.3], [3.37, 3.89, 18.03], [1.68, 4.86, 18.49], [1.68, 2.92, 20.05], [3.37, 3.89, 21.6], [1.68, 4.86, 22.06], [3.37, 3.89, 23.81], [1.68, 4.86, 24.24], [1.67, 2.95, 25.83], [3.33, 3.89, 27.36], [1.67, 4.89, 27.88], [-2.21, 3.88, 51.1], [-3.33, 5.82, 49.99], [-3.33, 5.82, 47.54], [-2.21, 3.88, 46.44], [-3.33, 5.82, 43.22], [-2.21, 3.88, 42.11], [-2.21, 3.88, 39.67], [-3.33, 5.82, 38.57], [-2.21, 3.88, 35.35], [-3.33, 5.82, 34.26], [-3.33, 5.81, 31.81], [-2.15, 3.92, 30.66], [1.16, 5.82, 51.1], [3.4, 1.93, 49.99], [3.4, 1.94, 47.54], [1.16, 5.82, 46.44], [3.4, 1.93, 43.22], [1.16, 5.82, 42.11], [1.16, 5.82, 39.67], [3.4, 1.93, 38.57], [1.16, 5.82, 35.35], [3.4, 1.93, 34.23], [3.4, 1.93, 31.72], [1.18, 5.73, 30.65], [1.16, 1.93, 51.1], [0.04, 3.88, 49.99], [0.04, 3.88, 47.54], [1.16, 1.94, 46.44], [0.04, 3.88, 43.22], [1.16, 1.93, 42.11], [1.16, 1.93, 39.67], [0.04, 3.88, 38.57], [1.16, 1.93, 35.35], [0.03, 3.88, 34.28], [0.03, 3.87, 31.86], [1.08, 1.96, 30.66]], "relaxed_positions_A": [[1.68, 0.98, 6.5], [-0.0, 1.95, 6.93], [0.0, 0.0, 8.52], [1.68, 0.97, 10.08], [-0.0, 1.94, 10.54], [1.68, 0.97, 12.27], [0.0, 1.94, 12.73], [0.0, 0.0, 14.29], [1.68, 0.97, 15.84], [0.0, 1.94, 16.3], [1.68, 0.97, 18.03], [0.0, 1.94, 18.49], [0.0, 0.0, 20.05], [1.68, 0.97, 21.6], [0.0, 1.94, 22.06], [1.68, 0.97, 23.8], [-0.0, 1.94, 24.25], [-3.37, 5.83, 25.82], [1.69, 0.95, 27.37], [0.02, 1.94, 27.82], [-0.0, 3.89, 6.5], [-1.68, 4.86, 6.93], [-1.68, 2.92, 8.52], [0.0, 3.89, 10.08], [-1.68, 4.86, 10.54], [0.0, 3.89, 12.27], [-1.68, 4.86, 12.73], [5.05, 2.92, 14.29], [0.0, 3.89, 15.84], [-1.68, 4.86, 16.3], [0.0, 3.89, 18.03], [-1.68, 4.86, 18.49], [5.05, 2.92, 20.05], [0.0, 3.89, 21.6], [-1.68, 4.86, 22.06], [-0.0, 3.89, 23.79], [-1.68, 4.86, 24.25], [-1.67, 2.91, 25.81], [0.0, 3.89, 27.39], [-1.69, 4.84, 27.83], [5.05, 0.98, 6.5], [3.37, 1.95, 6.93], [3.37, 0.0, 8.52], [5.05, 0.97, 10.08], [3.37, 1.94, 10.54], [5.05, 0.97, 12.27], [3.37, 1.94, 12.73], [3.37, 0.0, 14.29], [5.05, 0.97, 15.84], [3.37, 1.94, 16.3], [5.05, 0.97, 18.03], [3.37, 1.94, 18.49], [3.37, 0.0, 20.05], [5.05, 0.97, 21.6], [3.37, 1.94, 22.06], [5.05, 0.97, 23.8], [3.37, 1.94, 24.25], [-0.01, 5.82, 25.81], [5.06, 0.99, 27.37], [3.37, 1.94, 27.79], [3.37, 3.89, 6.5], [1.68, 4.86, 6.93], [1.68, 2.92, 8.52], [3.37, 3.89, 10.08], [1.68, 4.86, 10.54], [3.37, 3.89, 12.27], [1.68, 4.86, 12.73], [1.68, 2.92, 14.29], [3.37, 3.89, 15.84], [1.68, 4.86, 16.3], [3.37, 3.89, 18.03], [1.68, 4.86, 18.49], [1.68, 2.92, 20.05], [3.37, 3.89, 21.6], [1.68, 4.86, 22.06], [3.37, 3.89, 23.79], [1.68, 4.86, 24.25], [1.68, 2.93, 25.81], [3.35, 3.89, 27.38], [1.67, 4.87, 27.83], [-2.2, 3.88, 51.25], [-3.33, 5.82, 50.14], [-3.32, 5.82, 47.7], [-2.2, 3.88, 46.59], [-3.33, 5.82, 43.37], [-2.2, 3.87, 42.27], [-2.2, 3.87, 39.83], [-3.32, 5.82, 38.72], [-2.21, 3.87, 35.5], [-3.33, 5.82, 34.41], [-3.33, 5.82, 31.97], [-2.18, 3.89, 30.86], [1.16, 5.82, 51.25], [3.41, 1.93, 50.14], [3.41, 1.93, 47.7], [1.16, 5.82, 46.59], [3.41, 1.93, 43.37], [1.16, 5.82, 42.27], [1.16, 5.82, 39.83], [3.41, 1.93, 38.72], [1.16, 5.82, 35.5], [3.41, 1.93, 34.4], [3.4, 1.93, 31.94], [1.17, 5.78, 30.86], [1.16, 1.93, 51.25], [0.04, 3.87, 50.14], [0.04, 3.88, 47.7], [1.16, 1.93, 46.59], [0.04, 3.87, 43.37], [1.16, 1.93, 42.27], [1.16, 1.93, 39.83], [0.04, 3.87, 38.72], [1.16, 1.93, 35.5], [0.04, 3.87, 34.42], [0.04, 3.88, 32.0], [1.13, 1.95, 30.86]], "largest_force_eV_per_A": 0.034}, "run_times": ["structure search with the learned potential PET-MAD and D3 (116 atoms): 171 s on 16 vCPUs (AMD EPYC).", "r²SCAN+rVV10 potentials and edges of a bulk crystal in our DFT code, 2 runs (5 to 8 atoms): 4 to 7 s each on 16 vCPUs (AMD EPYC, Intel Xeon).", "HSE06 band edges of a bulk crystal in our DFT code, 2 runs (5 to 8 atoms): 6 to 7 s each on 16 vCPUs (AMD EPYC).", "r²SCAN+rVV10 relaxation of a slab in our DFT code, 3 runs (36 to 116 atoms): 29 to 1,264 s each on 16 vCPUs (AMD EPYC, Intel Xeon).", "r²SCAN+rVV10 single point of a slab in our DFT code, 3 runs (36 to 116 atoms): 29 to 193 s each on 16 vCPUs (AMD EPYC, Intel Xeon)."]}